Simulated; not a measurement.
{"subject": "Diffusion of Si along the Σ5 (310)[001] symmetric tilt boundary of Ir (fcc)", "series": ["Solutes and the host's own atoms diffusing along the Σ5 (310)[001] symmetric tilt boundary of Ir (fcc), in which the moving element changes", "Diffusion of Si along grain boundaries of Ir (fcc), in which the boundary changes", "Diffusion of Si along the Σ5 (310)[001] symmetric tilt boundary of metals, in which the host changes"], "method": "Plane-wave PAW r²SCAN, at a cutoff of 570 eV, with no spin–orbit coupling, zero-point energy, tunnelling or entropy. The periodic cell has 176 sites and one defect, 9.8 Å from its images. Its size is fixed, as are the atoms at its second boundary, 13.8 Å away. The perfect crystal's cell has 108 sites, and meshes that are about as dense. A learned potential proposed the defect's forms and the hops between them, some of several atoms at once, within about 4.5 Å of the boundary. An optimiser of ours then relaxed on r²SCAN's forces the forms that might be lowest, and the forms and saddles of the lowest routes, aiming at 0.03 eV/Å, on 4 k-points and with a Gaussian smearing of 0.25 eV. Those runs had no spin. It passed by those of the host's hops that the potential, corrected by the case's DFT results, put about 0.3 eV or more under their route's top. Hops in which atoms pass from site to site in a ring round the cell were left out. Each relaxed hop was traced from end to end, in steps that move no atom by more than about 1 Å, so a short one may have no points but its ends and its top. No frequencies were calculated. Each energy is a single point on 23 k-points, with a search for lower electronic states, extrapolated from a smearing of 0.15 eV. There the program solves a few k-points and interpolates to the rest, and the search's trials take a coarser mesh. The other methods are such single points on r²SCAN's deciding structures, on 23 k-points, scaled to their own volume of Ir: PBEsol (330 eV, lengths × 0.9959) and RPBE (330 eV, lengths × 1.011). Lengths, charges and moments are r²SCAN's. A route is a chain of hops that carries Si on without end, at least partly along the named direction, and its migration barrier is its highest point over that defect's lowest form. A guest and its vacancy or extra atom travel together, within about half the cell's width, so routes on which they part are left out. Each activation energy counts from the lowest state in its own cell, so where the boundary binds the mover it can have a higher one than the crystal and still carry more. An activation energy adds the cost of forming that defect from the lowest state of Si in the same cell, with the host's atoms taken from or given to the perfect crystal.", "known_errors": "In random cases without a gap, a second search, twice as hard and on another potential, changed the easiest direction's value by 0.03 eV on average (2% of the mean value), and by over 0.1 eV in 4 of 32, and the other direction's by 0.02 eV on average (1% of the mean value), and by over 0.1 eV in 3 of 32. In tests, mostly of metals' grain boundaries, a new search in a cell of about twice the area changed the easiest direction's value by 0.15 eV on average (8% of the mean value), and by over 0.1 eV in 7 of 12, and the other direction's by 0.13 eV on average (6% of the mean value), and by over 0.1 eV in 3 of 11. One ordered boundary or interface at 0 K isn't a real one, which is more disordered and has many routes.", "lab_check": "This sort missed its lab check, of activation energies in metals. Differences between guests in one metal were off by 0.41 eV, or 148% of their measured size. Differences between metals' self-diffusion were off by 0.50 eV, or 54% of their measured size. Most guests' measurements are of the triple product, which includes segregation, and were compared with the route's top over the guest in the perfect crystal. The median of three of our higher-energy boundaries stood for a polycrystal. Each was taken in its easiest direction, though a real polycrystal needs the harder ones too.", "clean_boundary": {"method": "r²SCAN", "crystal": "fcc", "sigma": 5, "disorientation_deg": 36.87, "energy_J_m2": 1.66, "excess_volume_A": 0.41, "work_of_separation_J_m2": 5.01, "roomiest_hole_radius_A": 2.13, "roomiest_hole_radius_in_the_bulk_A": 1.92, "repeat_in_coincidence_cells": 1, "found_by": "A search of 1,660 trials on interatomic potentials, ranked by the learned PET-MAD, varied the grains' slide, the boundary's number of atoms and its repeat, at the crystal's composition. r²SCAN relaxed the lowest candidates, and this is the lowest of those that ended soundly, or the simplest that ties with it."}, "in_the_perfect_crystal": [{"defect": "Si on a site", "searched": {"PET-MAD": {"starts": 5, "forms": 1}, "r²SCAN": {"forms": 1}}, "forms": [{"form": "A", "Si": {"neighbours_A": {"Ir": [2.7, 2.7, 2.7, 2.7, 2.7, 2.7, 2.7, 2.7, 2.7, 2.7, 2.7, 2.7]}, "next_atom_beyond_those_A": 3.84, "Voronoi_volume_A3": 13.9, "from_the_nearest_Ir_site_A": 0.0, "Bader_charge_e": 1.0}, "over_the_lowest_form_eV": {"r²SCAN": 0.0}}], "lowest_form_over_the_lowest_state_of_Si_here_eV": {"r²SCAN": 0.0, "PBEsol": 0.0, "RPBE": 0.0}}, {"defect": "Si in place of Ir, with one Ir vacancy", "searched": {"PET-MAD": {"starts": 20, "forms": 4, "paths": 8}, "r²SCAN": {"forms": 3, "paths": 2}}, "forms": [{"form": "A", "Si": {"neighbours_A": {"Ir": [2.57, 2.57, 2.57, 2.58, 2.7, 2.7, 2.81, 2.81, 2.81, 2.81, 2.9]}, "next_atom_beyond_those_A": 3.66, "Voronoi_volume_A3": 15.2, "from_the_nearest_Ir_site_A": 0.22, "Bader_charge_e": 1.0}, "emptiest_Ir_site_before_it_was_emptied": {"neighbours_A": {"Ir": [2.72, 2.72, 2.72, 2.72, 2.72, 2.72, 2.72, 2.72, 2.72, 2.72, 2.72, 2.72]}, "next_atom_beyond_those_A": 3.84, "Voronoi_volume_A3": 14.2}, "nearest_atom_to_that_site_now_A": 2.5, "Si_to_that_A": 2.5, "over_the_lowest_form_eV": {"r²SCAN": 0.0}}, {"form": "B", "Si": {"neighbours_A": {"Ir": [2.63, 2.63, 2.64, 2.64, 2.64, 2.7, 2.7, 2.76, 2.76, 2.76, 2.76, 2.85]}, "next_atom_beyond_those_A": 3.75, "Voronoi_volume_A3": 14.0, "from_the_nearest_Ir_site_A": 0.13, "Bader_charge_e": 1.02}, "emptiest_Ir_site_before_it_was_emptied": {"neighbours_A": {"Ir": [2.72, 2.72, 2.72, 2.72, 2.72, 2.72, 2.72, 2.72, 2.72, 2.72, 2.72, 2.72]}, "next_atom_beyond_those_A": 3.84, "Voronoi_volume_A3": 14.2}, "nearest_atom_to_that_site_now_A": 2.67, "Si_to_that_A": 5.31, "over_the_lowest_form_eV": {"r²SCAN": 0.09}}], "lowest_form_over_the_lowest_state_of_Si_here_eV": {"r²SCAN": 1.51, "PBEsol": 1.73, "RPBE": 1.41}, "main_hops": [{"hop": 1, "between_forms": ["A", "A"], "atoms_that_move_A": [["Si", 2.29]], "Si_at_the_top": {"neighbours_A": {"Ir": [2.34, 2.35, 2.35, 2.35]}, "next_atom_beyond_those_A": 3.0, "Voronoi_volume_A3": 17.0, "Bader_charge_e": 1.72}, "top_over_its_two_ends_eV": {"r²SCAN": [0.1, 0.1]}, "top_over_the_lowest_form_eV": {"r²SCAN": 0.1}}, {"hop": 2, "between_forms": ["A", "A"], "atoms_that_move_A": [["Ir", 2.63]], "Ir_at_the_top": {"neighbours_A": {"Si": [2.27], "Ir": [2.48, 2.53, 2.69, 2.69, 2.79]}, "next_atom_beyond_those_A": 3.23, "Voronoi_volume_A3": 17.8, "Bader_charge_e": -0.45}, "top_over_its_two_ends_eV": {"r²SCAN": [1.7, 1.7]}, "top_over_the_lowest_form_eV": {"r²SCAN": 1.7}}], "lowest_route_in_any_direction": {"hops_in_a_repeat": 4, "repeat_A": 2.72, "highest_hop": 2, "migration_barrier_eV": {"r²SCAN": 1.7, "PBEsol": 1.87, "RPBE": 1.57}}}, {"defect": "Si as an interstitial, or on a site beside an interstitial Ir atom", "not_calculated": "The learned potential put this defect's forms, and any routes that it found, over 1 eV above another's."}], "at_the_boundary": [{"defect": "Si on a site", "searched": {"PET-MAD": {"starts": 23, "forms": 7}, "r²SCAN": {"forms": 1}}, "forms": [{"form": "A", "Si": {"height_A": 1.88, "neighbours_A": {"Ir": [2.4, 2.53, 2.53, 2.53, 2.61, 2.62, 2.75, 2.76, 2.77, 2.77]}, "next_atom_beyond_those_A": 3.65, "Voronoi_volume_A3": 14.1, "from_the_nearest_Ir_site_A": 0.09, "Bader_charge_e": 1.26}, "over_the_lowest_form_eV": {"r²SCAN": 0.0}}], "lowest_form_over_the_lowest_state_of_Si_here_eV": {"r²SCAN": 0.03, "PBEsol": 0.0, "RPBE": 0.05}}, {"defect": "Si in place of Ir, with one Ir vacancy", "searched": {"PET-MAD": {"starts": 169, "forms": 190, "paths": 1374}, "r²SCAN": {"forms": 23, "paths": 15, "further_tops_looked_at": 32}}, "forms": [{"form": "A", "Si": {"height_A": 1.95, "neighbours_A": {"Ir": [2.44, 2.46, 2.46, 2.49, 2.64, 2.74, 2.75, 2.82, 2.82]}, "next_atom_beyond_those_A": 3.57, "Voronoi_volume_A3": 15.4, "from_the_nearest_Ir_site_A": 0.14, "Bader_charge_e": 1.31}, "emptiest_Ir_site_before_it_was_emptied": {"height_A": 4.19, "neighbours_A": {"Ir": [2.68, 2.7, 2.7, 2.7, 2.7, 2.7, 2.71, 2.72, 2.72, 2.73, 2.75, 2.75]}, "next_atom_beyond_those_A": 3.76, "Voronoi_volume_A3": 14.1}, "nearest_atom_to_that_site_now_A": 2.56, "Si_to_that_A": 2.56, "over_the_lowest_form_eV": {"r²SCAN": 0.0}}, {"form": "B", "Si": {"height_A": 1.89, "neighbours_A": {"Ir": [2.38, 2.49, 2.54, 2.54, 2.59, 2.6, 2.73, 2.78, 2.79, 2.85]}, "next_atom_beyond_those_A": 3.62, "Voronoi_volume_A3": 14.1, "from_the_nearest_Ir_site_A": 0.11, "Bader_charge_e": 1.31}, "emptiest_Ir_site_before_it_was_emptied": {"height_A": 1.81, "neighbours_A": {"Ir": [2.5, 2.64, 2.65, 2.65, 2.67, 2.68, 2.71, 2.71, 2.74, 2.74]}, "next_atom_beyond_those_A": 3.69, "Voronoi_volume_A3": 14.9}, "nearest_atom_to_that_site_now_A": 2.28, "Si_to_that_A": 3.81, "over_the_lowest_form_eV": {"r²SCAN": 0.36}}, {"form": "C", "Si": {"height_A": 0.69, "neighbours_A": {"Ir": [2.37, 2.51, 2.51, 2.54, 2.56, 2.72, 2.75, 2.88]}, "next_atom_beyond_those_A": 3.34, "Voronoi_volume_A3": 16.2, "from_the_nearest_Ir_site_A": 0.1, "Bader_charge_e": 1.16}, "emptiest_Ir_site_before_it_was_emptied": {"height_A": 1.09, "neighbours_A": {"Ir": [2.72, 2.72, 2.72, 2.74, 2.74, 2.74, 2.77, 2.77, 2.78, 2.78]}, "next_atom_beyond_those_A": 3.46, "Voronoi_volume_A3": 16.6}, "nearest_atom_to_that_site_now_A": 2.65, "Si_to_that_A": 2.84, "over_the_lowest_form_eV": {"r²SCAN": 0.41}}, {"form": "D", "Si": {"height_A": 1.91, "neighbours_A": {"Ir": [2.39, 2.5, 2.51, 2.54, 2.54, 2.63, 2.75, 2.76, 2.85]}, "next_atom_beyond_those_A": 3.62, "Voronoi_volume_A3": 15.2, "from_the_nearest_Ir_site_A": 0.11, "Bader_charge_e": 1.26}, "emptiest_Ir_site_before_it_was_emptied": {"height_A": 2.32, "neighbours_A": {"Ir": [2.63, 2.63, 2.7, 2.7, 2.71, 2.71, 2.72, 2.72, 2.72, 2.75, 2.75]}, "next_atom_beyond_those_A": 3.46, "Voronoi_volume_A3": 14.8}, "nearest_atom_to_that_site_now_A": 2.48, "Si_to_that_A": 2.69, "over_the_lowest_form_eV": {"r²SCAN": 0.45}}, {"form": "E", "Si": {"height_A": 0.96, "neighbours_A": {"Ir": [2.27, 2.28, 2.37, 2.51, 2.51, 2.64, 2.77, 2.78]}, "next_atom_beyond_those_A": 3.47, "Voronoi_volume_A3": 14.7, "from_the_nearest_Ir_site_A": 1.99, "Bader_charge_e": 1.75}, "emptiest_Ir_site_before_it_was_emptied": {"height_A": 1.81, "neighbours_A": {"Ir": [2.5, 2.64, 2.65, 2.65, 2.67, 2.68, 2.71, 2.71, 2.74, 2.74]}, "next_atom_beyond_those_A": 3.69, "Voronoi_volume_A3": 14.9}, "nearest_atom_to_that_site_now_A": 2.11, "Si_to_that_A": 2.11, "over_the_lowest_form_eV": {"r²SCAN": 0.51}}, {"form": "F", "Si": {"height_A": 0.68, "neighbours_A": {"Ir": [2.37, 2.46, 2.53, 2.54, 2.62, 2.76, 2.78, 2.8, 2.88]}, "next_atom_beyond_those_A": 3.33, "Voronoi_volume_A3": 14.5, "from_the_nearest_Ir_site_A": 0.11, "Bader_charge_e": 1.2}, "emptiest_Ir_site_before_it_was_emptied": {"height_A": 1.81, "neighbours_A": {"Ir": [2.5, 2.64, 2.65, 2.65, 2.67, 2.68, 2.71, 2.71, 2.74, 2.74]}, "next_atom_beyond_those_A": 3.69, "Voronoi_volume_A3": 14.9}, "nearest_atom_to_that_site_now_A": 2.3, "Si_to_that_A": 4.71, "over_the_lowest_form_eV": {"r²SCAN": 0.58}}, {"form": "G", "Si": {"height_A": 0.77, "neighbours_A": {"Ir": [2.44, 2.46, 2.52, 2.52, 2.6, 2.71]}, "next_atom_beyond_those_A": 3.1, "Voronoi_volume_A3": 16.8, "from_the_nearest_Ir_site_A": 0.43, "Bader_charge_e": 1.12}, "emptiest_Ir_site_before_it_was_emptied": {"height_A": 2.32, "neighbours_A": {"Ir": [2.63, 2.63, 2.7, 2.7, 2.71, 2.71, 2.72, 2.72, 2.72, 2.75, 2.75]}, "next_atom_beyond_those_A": 3.46, "Voronoi_volume_A3": 14.8}, "nearest_atom_to_that_site_now_A": 2.23, "Si_to_that_A": 2.23, "over_the_lowest_form_eV": {"r²SCAN": 0.81}}, {"form": "H", "Si": {"height_A": 1.78, "neighbours_A": {"Ir": [2.36, 2.49, 2.49, 2.56, 2.64, 2.65, 2.87, 2.91, 2.91]}, "next_atom_beyond_those_A": 3.55, "Voronoi_volume_A3": 15.6, "from_the_nearest_Ir_site_A": 0.2, "Bader_charge_e": 1.31}, "emptiest_Ir_site_before_it_was_emptied": {"height_A": 0.59, "neighbours_A": {"Ir": [2.5, 2.63, 2.63, 2.64, 2.66, 2.77, 2.77, 2.78, 2.78]}, "next_atom_beyond_those_A": 3.26, "Voronoi_volume_A3": 15.4}, "nearest_atom_to_that_site_now_A": 2.37, "Si_to_that_A": 2.45, "over_the_lowest_form_eV": {"r²SCAN": 0.87}}, {"form": "I", "Si": {"height_A": 0.29, "neighbours_A": {"Ir": [2.31, 2.39, 2.44, 2.45, 2.77]}, "next_atom_beyond_those_A": 3.24, "Voronoi_volume_A3": 17.0, "from_the_nearest_Ir_site_A": 1.12, "Bader_charge_e": 1.55}, "emptiest_Ir_site_before_it_was_emptied": {"height_A": 1.81, "neighbours_A": {"Ir": [2.5, 2.64, 2.65, 2.65, 2.67, 2.68, 2.71, 2.71, 2.74, 2.74]}, "next_atom_beyond_those_A": 3.69, "Voronoi_volume_A3": 14.9}, "nearest_atom_to_that_site_now_A": 1.55, "Si_to_that_A": 1.55, "over_the_lowest_form_eV": {"r²SCAN": 0.91}}], "lowest_form_over_the_lowest_state_of_Si_here_eV": {"r²SCAN": 1.16, "PBEsol": 1.4, "RPBE": 1.15}, "main_hops": [{"hop": 1, "between_forms": ["B", "E"], "atoms_that_move_A": [["Si", 2.11]], "Si_at_the_top": {"height_A": 1.41, "neighbours_A": {"Ir": [2.3, 2.31, 2.36, 2.4, 2.46]}, "next_atom_beyond_those_A": 2.86, "Voronoi_volume_A3": 15.1, "Bader_charge_e": 1.68}, "top_over_its_two_ends_eV": {"r²SCAN": [0.52, 0.37]}, "top_over_the_lowest_form_eV": {"r²SCAN": 0.88}}, {"hop": 2, "between_forms": ["D", "B"], "atoms_that_move_A": [["Ir", 2.74]], "Ir_at_the_top": {"height_A": 1.55, "neighbours_A": {"Ir": [2.44, 2.54, 2.55, 2.65, 2.73, 2.76], "Si": [2.9]}, "next_atom_beyond_those_A": 3.17, "Voronoi_volume_A3": 17.6, "Bader_charge_e": 0.02}, "top_over_its_two_ends_eV": {"r²SCAN": [1.0, 1.09]}, "top_over_the_lowest_form_eV": {"r²SCAN": 1.45}}, {"hop": 3, "between_forms": ["C", "I"], "atoms_that_move_A": [["Ir", 2.28], ["Si", 1.19]], "Si_at_the_top": {"height_A": 0.57, "neighbours_A": {"Ir": [2.31, 2.41, 2.47, 2.5, 2.65, 2.69, 2.82]}, "next_atom_beyond_those_A": 3.1, "Voronoi_volume_A3": 14.9, "Bader_charge_e": 1.38}, "top_over_its_two_ends_eV": {"r²SCAN": [1.05, 0.55]}, "top_over_the_lowest_form_eV": {"r²SCAN": 1.46}}, {"hop": 4, "between_forms": ["D", "H"], "atoms_that_move_A": [["Ir", 2.34]], "Ir_at_the_top": {"height_A": 1.33, "neighbours_A": {"Si": [2.36], "Ir": [2.61, 2.67, 2.73, 2.79, 2.9, 2.98]}, "next_atom_beyond_those_A": 3.13, "Voronoi_volume_A3": 18.4, "Bader_charge_e": -0.27}, "top_over_its_two_ends_eV": {"r²SCAN": [1.07, 0.64]}, "top_over_the_lowest_form_eV": {"r²SCAN": 1.52}}, {"hop": 5, "between_forms": ["C", "one that isn't listed"], "atoms_that_move_A": [["Ir", 1.99]], "Ir_at_the_top": {"height_A": 0.55, "neighbours_A": {"Ir": [2.47, 2.54, 2.57, 2.7, 2.7, 2.91, 3.08]}, "next_atom_beyond_those_A": 3.31, "Voronoi_volume_A3": 19.1, "Bader_charge_e": 0.03}, "top_over_the_lowest_form_eV": {"r²SCAN": 1.67}}, {"hop": 6, "between_forms": ["F", "one that isn't listed"], "atoms_that_move_A": [["Ir", 2.67]], "Ir_at_the_top": {"height_A": 1.37, "neighbours_A": {"Ir": [2.37, 2.51, 2.53, 2.68, 2.77, 2.8, 2.83]}, "next_atom_beyond_those_A": 3.25, "Voronoi_volume_A3": 18.1, "Bader_charge_e": 0.03}, "top_over_the_lowest_form_eV": {"r²SCAN": 1.69}}, {"hop": 7, "between_forms": ["F", "G"], "atoms_that_move_A": [["Ir", 2.73]], "Ir_at_the_top": {"height_A": 1.73, "neighbours_A": {"Ir": [2.44, 2.56, 2.59, 2.75, 2.77, 2.88], "Si": [2.49]}, "next_atom_beyond_those_A": 3.15, "Voronoi_volume_A3": 17.0, "Bader_charge_e": -0.16}, "top_over_its_two_ends_eV": {"r²SCAN": [1.16, 0.93]}, "top_over_the_lowest_form_eV": {"r²SCAN": 1.74}}], "lowest_route_along_[001]": {"hops_in_a_repeat": 6, "repeat_A": {"[001]": 3.84, "[1-30]": 0.0}, "highest_hop": 4, "migration_barrier_eV": {"r²SCAN": 1.52, "PBEsol": 1.44, "RPBE": 1.34}}, "lowest_route_along_[1-30]": {"hops_in_a_repeat": 28, "repeat_A": {"[001]": 0.0, "[1-30]": 6.08}, "highest_hop": 7, "migration_barrier_eV": {"r²SCAN": 1.74, "PBEsol": 1.68, "RPBE": 1.54}}}, {"defect": "Si as an interstitial, or on a site beside an interstitial Ir atom", "searched": {"PET-MAD": {"starts": 139, "forms": 50, "paths": 911}, "r²SCAN": {"forms": 6, "paths": 6, "further_tops_looked_at": 10}}, "forms": [{"form": "A", "Si": {"height_A": 0.76, "neighbours_A": {"Ir": [2.33, 2.33, 2.39, 2.41, 2.49, 2.49, 2.57, 2.82]}, "next_atom_beyond_those_A": 3.2, "Voronoi_volume_A3": 13.0, "from_the_nearest_Ir_site_A": 1.65, "Bader_charge_e": 1.76}, "host_atoms_well_off_their_sites": 1, "over_the_lowest_form_eV": {"r²SCAN": 0.0}}, {"form": "B", "Si": {"height_A": 0.74, "neighbours_A": {"Ir": [2.4, 2.44, 2.44, 2.51, 2.51, 2.61, 2.61, 2.9, 2.9]}, "next_atom_beyond_those_A": 3.25, "Voronoi_volume_A3": 13.7, "from_the_nearest_Ir_site_A": 0.22, "Bader_charge_e": 1.3}, "Ir_atom_farthest_off_a_site": {"height_A": 1.2, "neighbours_A": {"Ir": [2.48, 2.54, 2.57, 2.62, 2.64, 2.66, 2.75, 2.85, 2.87]}, "next_atom_beyond_those_A": 3.17, "Voronoi_volume_A3": 15.3, "from_the_nearest_Ir_site_A": 1.48}, "Si_to_that_A": 3.91, "host_atoms_well_off_their_sites": 4, "over_the_lowest_form_eV": {"r²SCAN": 1.55}}, {"form": "C", "Si": {"height_A": 0.4, "neighbours_A": {"Ir": [2.34, 2.36, 2.36, 2.4, 2.54, 2.72, 2.88]}, "next_atom_beyond_those_A": 3.06, "Voronoi_volume_A3": 14.3, "from_the_nearest_Ir_site_A": 0.69, "Bader_charge_e": 1.72}, "Ir_atom_farthest_off_a_site": {"height_A": 0.29, "neighbours_A": {"Si": [2.34], "Ir": [2.45, 2.6, 2.6, 2.64, 2.64, 2.78, 2.93]}, "next_atom_beyond_those_A": 3.07, "Voronoi_volume_A3": 15.0, "from_the_nearest_Ir_site_A": 1.38}, "Si_to_that_A": 2.34, "host_atoms_well_off_their_sites": 2, "over_the_lowest_form_eV": {"r²SCAN": 1.59}}], "lowest_form_over_the_lowest_state_of_Si_here_eV": {"r²SCAN": 0.0, "PBEsol": 0.03, "RPBE": 0.0}, "main_hops": [{"hop": 1, "between_forms": ["A", "C"], "atoms_that_move_A": [["Si", 2.23], ["Ir", 1.64], ["Ir", 1.39], ["Ir", 1.29]], "Si_at_the_top": {"height_A": 0.41, "neighbours_A": {"Ir": [2.28, 2.29, 2.31, 2.41, 2.55, 2.78, 2.81]}, "next_atom_beyond_those_A": 3.08, "Voronoi_volume_A3": 14.2, "Bader_charge_e": 1.89}, "top_over_its_two_ends_eV": {"r²SCAN": [1.75, 0.17]}, "top_over_the_lowest_form_eV": {"r²SCAN": 1.75}}, {"hop": 2, "between_forms": ["B", "C"], "atoms_that_move_A": [["Ir", 1.38], ["Ir", 1.29]], "Ir_at_the_top": {"height_A": 0.66, "neighbours_A": {"Ir": [2.57, 2.62, 2.69, 2.7, 2.74, 2.87, 2.92, 3.07, 3.14], "Si": [2.58]}, "next_atom_beyond_those_A": 3.23, "Voronoi_volume_A3": 16.2, "Bader_charge_e": -0.08}, "top_over_its_two_ends_eV": {"r²SCAN": [0.38, 0.35]}, "top_over_the_lowest_form_eV": {"r²SCAN": 1.94}}, {"hop": 3, "between_forms": ["A", "C"], "atoms_that_move_A": [["Si", 2.54], ["Ir", 1.71], ["Ir", 1.34], ["Ir", 1.33]], "Si_at_the_top": {"height_A": 0.51, "neighbours_A": {"Ir": [2.15, 2.19, 2.27, 2.44, 2.48]}, "next_atom_beyond_those_A": 2.92, "Voronoi_volume_A3": 13.4, "Bader_charge_e": 2.08}, "top_over_its_two_ends_eV": {"r²SCAN": [2.15, 0.57]}, "top_over_the_lowest_form_eV": {"r²SCAN": 2.15}}], "lowest_route_along_[001]": {"hops_in_a_repeat": 4, "repeat_A": {"[001]": 3.85, "[1-30]": 0.0}, "highest_hop": 2, "migration_barrier_eV": {"r²SCAN": 1.94, "PBEsol": 1.93, "RPBE": 1.75}}, "lowest_route_along_[1-30]": {"hops_in_a_repeat": 4, "repeat_A": {"[001]": 0.0, "[1-30]": 6.08}, "highest_hop": 3, "migration_barrier_eV": {"r²SCAN": 2.15, "PBEsol": 2.26, "RPBE": 1.99}}}], "result": {"in the perfect crystal": {"carried_in_r²SCAN_by": "Si in place of Ir, with one Ir vacancy", "activation_energy_eV": {"r²SCAN": 3.21, "PBEsol": 3.6, "RPBE": 2.99}}, "along [001]": {"carried_in_r²SCAN_by": "Si as an interstitial, or on a site beside an interstitial Ir atom", "activation_energy_eV": {"r²SCAN": 1.94, "PBEsol": 1.96, "RPBE": 1.75}}, "along [1-30]": {"carried_in_r²SCAN_by": "Si as an interstitial, or on a site beside an interstitial Ir atom", "activation_energy_eV": {"r²SCAN": 2.15, "PBEsol": 2.29, "RPBE": 1.99}}, "segregation_energy_eV_negative_if_bound": {"r²SCAN": -0.91, "PBEsol": -0.89, "RPBE": -0.89}, "easiest_top_over_the_lowest_state_in_the_perfect_crystal_eV": {"r²SCAN": 1.03, "PBEsol": 1.07, "RPBE": 0.85}, "easiest_direction_less_the_perfect_crystal_eV": {"r²SCAN": -1.28, "PBEsol": -1.64, "RPBE": -1.24}, "agreement": "The methods agree on the sign. In r²SCAN, PBEsol and RPBE the activation energy is lower along the boundary. They span 0.40 eV, or 24% of the largest.", "with_the_segregation_energy_counted": {"about": "That difference plus the segregation energy is the change in the activation energy of the flux of Si, while it's dilute and in equilibrium with the perfect crystal. A strongly bound one soon fills its sites, and then gains less.", "easiest_direction_less_the_perfect_crystal_eV": {"r²SCAN": -2.19, "PBEsol": -2.53, "RPBE": -2.13}, "agreement": "The methods agree on the sign. In r²SCAN, PBEsol and RPBE that flux has a lower activation energy along the boundary. They span 0.40 eV, or 16% of the largest."}, "log10_rates": {"about": "The common logarithm of (kT/h) exp(−E/kT), per second, with that activation energy as E. The prefactor is assumed, and entropies and correlation are left out, so it may be off by a few powers of ten.", "at_100_C": {"easiest direction": {"r²SCAN": -13.3, "PBEsol": -13.6, "RPBE": -10.7, "spread": 2.9}, "perfect crystal": {"r²SCAN": -30.5, "PBEsol": -35.7, "RPBE": -27.5, "spread": 8.2}}, "at_400_C": {"easiest direction": {"r²SCAN": -1.4, "PBEsol": -1.5, "RPBE": 0.0, "spread": 1.5}, "perfect crystal": {"r²SCAN": -10.9, "PBEsol": -13.8, "RPBE": -9.2, "spread": 4.6}}}}, "structures": {"of": "Si as an interstitial, or on a site beside an interstitial Ir atom, at the boundary, relaxed in r²SCAN", "cell_A": [[7.69, 6.0794, 0.0], [-7.69, 6.0794, 0.0], [0.0, 0.0, 27.5599]], "boundary_at_z_A": 13.78, "symbols": "Ir Ir Ir Ir Ir Ir Ir Ir Ir Ir Ir Ir Ir Ir Ir Ir Ir Ir Ir Ir Ir Ir Ir Ir Ir Ir Ir Ir Ir Ir Ir Ir Ir Ir Ir Ir Ir Ir Ir Ir Ir Ir Ir Ir Ir Ir Ir Ir Ir Ir Ir Ir Ir Ir Ir Ir Ir Ir Ir Ir Ir Ir Ir Ir Ir Ir Ir Ir Ir Ir Ir Ir Ir Ir Ir Ir Ir Ir Ir Ir Ir Ir Ir Ir Ir Ir Ir Ir Ir Ir Ir Ir Ir Ir Ir Ir Ir Ir Ir Ir Ir Ir Ir Ir Ir Ir Ir Ir Ir Ir Ir Ir Ir Ir Ir Ir Ir Ir Ir Ir Ir Ir Ir Ir Ir Ir Ir Ir Ir Ir Ir Ir Ir Ir Ir Ir Ir Ir Ir Ir Ir Ir Ir Ir Ir Ir Ir Ir Ir Ir Ir Ir Ir Ir Ir Ir Ir Ir Ir Ir Ir Ir Ir Ir Ir Ir Ir Ir Ir Ir Ir Ir Ir Ir Ir Ir Si", "lowest_form_A": [[-0.96, 8.61, 0.59], [-2.88, 6.67, 1.09], [-0.96, 10.94, 1.81], [-0.96, 7.9, 25.75], [-2.88, 9.71, 26.47], [-0.96, 11.64, 26.97], [2.88, 2.53, 0.59], [0.96, 0.59, 1.09], [2.88, 4.87, 1.81], [2.88, 1.83, 25.75], [0.96, 3.63, 26.47], [2.88, 5.57, 26.97], [2.88, 8.61, 0.59], [0.96, 6.67, 1.09], [2.88, 10.94, 1.81], [2.88, 7.9, 25.75], [0.96, 9.71, 26.47], [2.88, 11.64, 26.97], [6.73, 8.61, 0.59], [4.81, 6.67, 1.09], [6.73, 10.94, 1.81], [6.73, 7.9, 25.75], [4.81, 9.71, 26.47], [6.73, 11.64, 26.97], [-2.88, 9.1, 2.31], [-0.96, 7.3, 2.91], [-2.88, 11.53, 3.53], [-0.96, 9.71, 4.17], [-2.89, 7.9, 4.74], [-0.96, 12.15, 5.35], [-2.88, 10.33, 5.96], [-0.96, 8.48, 6.58], [-2.9, 6.69, 7.16], [-0.96, 10.93, 7.78], [-2.87, 9.11, 8.38], [-0.96, 7.28, 8.98], [-2.87, 11.54, 9.58], [-0.96, 9.71, 10.21], [-2.88, 7.86, 10.83], [-0.97, 6.09, 11.44], [-2.9, 10.28, 11.93], [-0.96, 8.52, 12.67], [-2.92, 6.6, 13.19], [-2.89, 9.62, 14.37], [-0.96, 11.48, 14.88], [-2.88, 7.29, 15.61], [-0.96, 9.12, 16.12], [-2.88, 10.94, 16.71], [-0.96, 6.71, 17.38], [-2.88, 8.52, 17.99], [-0.96, 10.34, 18.55], [-2.88, 6.09, 19.18], [-0.96, 7.91, 19.8], [-2.89, 9.74, 20.4], [-0.96, 11.54, 20.97], [-2.89, 7.3, 21.6], [-0.96, 9.12, 22.21], [-2.88, 10.95, 22.82], [-0.96, 6.68, 23.39], [-2.88, 8.49, 24.03], [-0.96, 10.34, 24.65], [-2.88, 12.14, 25.25], [0.96, 3.02, 2.31], [2.88, 1.22, 2.9], [0.96, 5.44, 3.53], [2.88, 3.63, 4.17], [0.96, 1.82, 4.74], [2.89, 6.07, 5.34], [0.96, 4.25, 5.96], [2.88, 2.41, 6.58], [0.96, 0.61, 7.16], [2.89, 4.84, 7.78], [0.95, 3.03, 8.41], [2.87, 1.2, 8.99], [0.96, 5.46, 9.55], [2.91, 3.63, 10.17], [0.95, 1.8, 10.85], [2.88, 0.01, 11.4], [1.08, 4.25, 11.92], [2.88, 2.41, 12.66], [1.08, 0.37, 13.18], [1.06, 3.59, 14.39], [2.89, 5.5, 14.92], [0.96, 1.23, 15.57], [2.9, 3.06, 16.14], [0.96, 4.87, 16.75], [2.88, 0.63, 17.34], [0.96, 2.45, 17.98], [2.88, 4.26, 18.56], [0.96, 0.01, 19.15], [2.88, 1.82, 19.77], [0.96, 3.66, 20.4], [2.88, 5.46, 20.97], [0.96, 1.22, 21.59], [2.88, 3.04, 22.22], [0.96, 4.87, 22.82], [2.88, 0.6, 23.38], [0.96, 2.41, 24.02], [2.88, 4.26, 24.65], [0.96, 6.06, 25.25], [0.96, 9.1, 2.31], [2.89, 7.3, 2.9], [0.96, 11.53, 3.53], [2.88, 9.71, 4.17], [0.96, 7.9, 4.74], [2.88, 12.15, 5.34], [0.96, 10.33, 5.96], [2.89, 8.49, 6.58], [0.98, 6.7, 7.16], [2.88, 10.92, 7.78], [0.94, 9.11, 8.38], [2.89, 7.28, 8.99], [0.94, 11.55, 9.58], [2.85, 9.71, 10.17], [0.95, 7.86, 10.83], [2.88, 6.09, 11.4], [0.96, 10.28, 11.93], [2.88, 8.49, 12.66], [0.99, 6.6, 13.19], [0.96, 9.62, 14.37], [2.88, 11.58, 14.93], [0.95, 7.29, 15.61], [2.86, 9.14, 16.14], [0.95, 10.94, 16.71], [2.88, 6.71, 17.34], [0.96, 8.52, 17.99], [2.88, 10.34, 18.56], [0.95, 6.09, 19.18], [2.88, 7.9, 19.77], [0.96, 9.74, 20.4], [2.88, 11.54, 20.97], [0.96, 7.3, 21.6], [2.88, 9.12, 22.22], [0.96, 10.95, 22.82], [2.88, 6.68, 23.38], [0.96, 8.49, 24.03], [2.88, 10.34, 24.65], [0.96, 12.14, 25.25], [4.81, 9.1, 2.31], [6.73, 7.3, 2.91], [4.8, 11.52, 3.53], [6.73, 9.71, 4.18], [4.81, 7.9, 4.74], [6.73, 12.14, 5.35], [4.8, 10.33, 5.96], [6.73, 8.48, 6.59], [4.81, 6.69, 7.16], [6.73, 10.93, 7.76], [4.82, 9.11, 8.41], [6.72, 7.29, 9.04], [4.81, 11.54, 9.55], [6.73, 9.72, 10.23], [4.81, 7.88, 10.85], [6.72, 6.09, 11.47], [4.67, 10.33, 11.92], [6.73, 7.88, 13.82], [4.68, 6.45, 13.18], [4.71, 9.67, 14.39], [6.73, 11.64, 14.88], [4.8, 7.31, 15.57], [6.72, 9.17, 16.15], [4.8, 10.95, 16.75], [6.73, 6.71, 17.34], [4.81, 8.53, 17.98], [6.73, 10.34, 18.58], [4.81, 6.09, 19.15], [6.73, 7.9, 19.77], [4.8, 9.74, 20.4], [6.73, 11.55, 20.99], [4.8, 7.3, 21.59], [6.73, 9.11, 22.21], [4.81, 10.95, 22.82], [6.73, 6.68, 23.38], [4.81, 8.49, 24.02], [6.73, 10.34, 24.65], [4.81, 12.14, 25.25], [-0.97, 4.07, 13.02]], "top_of_the_easiest_route_A": [[-0.96, 8.61, 0.59], [-2.88, 6.67, 1.09], [-0.96, 10.94, 1.81], [-0.96, 7.9, 25.75], [-2.88, 9.71, 26.47], [-0.96, 11.64, 26.97], [2.88, 2.53, 0.59], [0.96, 0.59, 1.09], [2.88, 4.87, 1.81], [2.88, 1.83, 25.75], [0.96, 3.63, 26.47], [2.88, 5.57, 26.97], [2.88, 8.61, 0.59], [0.96, 6.67, 1.09], [2.88, 10.94, 1.81], [2.88, 7.9, 25.75], [0.96, 9.71, 26.47], [2.88, 11.64, 26.97], [6.73, 8.61, 0.59], [4.81, 6.67, 1.09], [6.73, 10.94, 1.81], [6.73, 7.9, 25.75], [4.81, 9.71, 26.47], [6.73, 11.64, 26.97], [-2.88, 9.1, 2.31], [-0.96, 7.31, 2.91], [-2.88, 11.54, 3.53], [-0.96, 9.73, 4.17], [-2.88, 7.92, 4.75], [-0.95, 12.17, 5.34], [-2.87, 10.36, 5.96], [-0.96, 8.53, 6.58], [-2.88, 6.73, 7.16], [-0.93, 10.98, 7.78], [-2.86, 9.16, 8.39], [-0.96, 7.32, 8.98], [-2.85, 11.6, 9.55], [-0.9, 9.77, 10.18], [-2.89, 7.94, 10.81], [-2.71, 10.35, 11.91], [-0.96, 8.57, 12.64], [-2.83, 6.6, 13.17], [-2.86, 9.63, 14.35], [-1.0, 11.47, 14.95], [-2.9, 7.26, 15.59], [-0.98, 9.08, 16.13], [-2.94, 10.88, 16.75], [-0.98, 6.66, 17.33], [-2.9, 8.47, 17.98], [-0.98, 10.3, 18.55], [-2.9, 6.05, 19.16], [-0.98, 7.86, 19.78], [-2.9, 9.71, 20.4], [-0.98, 11.51, 20.97], [-2.9, 7.27, 21.59], [-0.97, 9.09, 22.21], [-2.89, 10.92, 22.82], [-0.97, 6.66, 23.38], [-2.89, 8.48, 24.02], [-0.97, 10.33, 24.65], [-2.88, 12.13, 25.25], [0.97, 3.03, 2.31], [2.89, 1.23, 2.91], [0.96, 5.46, 3.54], [2.89, 3.65, 4.18], [0.97, 1.84, 4.74], [2.9, 6.09, 5.35], [0.98, 4.27, 5.98], [2.9, 2.44, 6.6], [0.98, 0.65, 7.17], [2.91, 4.9, 7.78], [1.0, 3.08, 8.45], [2.88, 1.26, 9.04], [0.97, 5.47, 9.64], [2.94, 3.7, 10.18], [1.03, 1.94, 11.03], [2.93, -0.0, 11.4], [2.66, 3.94, 12.74], [2.48, 1.53, 13.5], [0.23, 4.27, 12.26], [0.92, 3.5, 14.54], [2.86, 5.47, 14.87], [0.89, 1.13, 15.58], [2.89, 2.99, 16.13], [0.92, 4.83, 16.75], [2.86, 0.58, 17.34], [0.93, 2.39, 17.98], [2.85, 4.21, 18.57], [0.94, -0.03, 19.15], [2.87, 1.78, 19.77], [0.94, 3.62, 20.39], [2.86, 5.43, 20.98], [0.94, 1.19, 21.59], [2.87, 3.01, 22.22], [0.95, 4.84, 22.81], [2.87, 0.58, 23.38], [0.95, 2.4, 24.02], [2.88, 4.25, 24.65], [0.96, 6.05, 25.25], [0.96, 9.1, 2.31], [2.89, 7.31, 2.91], [0.97, 11.54, 3.53], [2.89, 9.73, 4.17], [0.97, 7.91, 4.75], [2.89, 12.17, 5.35], [0.97, 10.36, 5.96], [2.9, 8.52, 6.56], [0.97, 6.73, 7.19], [2.89, 10.97, 7.78], [1.0, 9.16, 8.38], [2.92, 7.32, 8.98], [1.0, 11.62, 9.6], [2.92, 9.75, 10.21], [0.99, 7.9, 10.8], [2.91, 6.21, 11.39], [1.01, 10.35, 11.93], [2.91, 8.55, 12.65], [0.94, 6.67, 13.16], [0.95, 9.58, 14.36], [2.9, 11.45, 14.94], [0.94, 7.24, 15.61], [2.84, 9.06, 16.14], [0.94, 10.88, 16.73], [2.85, 6.64, 17.36], [0.94, 8.47, 17.99], [2.86, 10.3, 18.56], [0.93, 6.05, 19.17], [2.86, 7.87, 19.8], [0.94, 9.71, 20.4], [2.87, 11.51, 20.97], [0.94, 7.28, 21.61], [2.87, 9.09, 22.22], [0.95, 10.93, 22.81], [2.87, 6.66, 23.38], [0.95, 8.48, 24.03], [2.88, 10.33, 24.65], [0.96, 12.13, 25.25], [4.81, 9.11, 2.31], [6.74, 7.31, 2.91], [4.81, 11.54, 3.53], [6.74, 9.73, 4.18], [4.82, 7.92, 4.74], [6.74, 12.17, 5.36], [4.82, 10.36, 5.96], [6.75, 8.52, 6.59], [4.84, 6.73, 7.16], [6.73, 10.96, 7.78], [4.8, 9.13, 8.38], [6.78, 7.34, 9.02], [4.81, 11.59, 9.57], [6.7, 9.76, 10.13], [4.89, 7.92, 10.9], [6.76, 6.12, 11.44], [4.84, 10.34, 11.98], [6.76, 8.22, 13.12], [4.75, 6.53, 13.2], [4.74, 9.58, 14.39], [6.72, 11.51, 14.8], [4.74, 7.24, 15.63], [6.64, 9.07, 16.14], [4.79, 10.9, 16.71], [6.69, 6.66, 17.35], [4.77, 8.47, 18.0], [6.7, 10.29, 18.55], [4.77, 6.04, 19.18], [6.7, 7.86, 19.78], [4.79, 9.71, 20.4], [6.71, 11.51, 20.98], [4.79, 7.27, 21.6], [6.72, 9.09, 22.22], [4.8, 10.92, 22.82], [6.72, 6.66, 23.38], [4.8, 8.48, 24.03], [6.72, 10.33, 24.65], [4.8, 12.13, 25.25], [-0.99, 6.24, 11.39], [0.62, 0.09, 13.31]]}, "run_times": ["search for forms and paths on the learned potential PET-MAD, 30 runs (107 to 177 atoms): 3 to 2,967 s each on 8 vCPUs (AMD EPYC, AMD EPYC 9755, Intel Xeon).", "search for forms and paths on the learned potential PET-MAD, 3 runs (175 to 177 atoms): 47 to 10,805 s each on 16 vCPUs (AMD EPYC, AMD EPYC 9755).", "force constants on the learned potential PET-MAD, from which DFT's optimiser starts, 27 runs (175 to 177 atoms): 44 to 295 s each on 8 vCPUs (AMD EPYC, AMD EPYC 9755, Intel Xeon).", "r²SCAN relaxations of forms, paths and saddles in the DFT code, 33 runs (175 to 177 atoms): 18 to 206 s each on one H100.", "r²SCAN single point, with a search for lower electronic states, in the DFT code, 24 runs (108 to 177 atoms): 43 to 84 s each on one H100.", "PBEsol stresses of the perfect crystal, for its lattice, in the DFT code (1 atoms): 5 s on 16 vCPUs (AMD EPYC).", "PBEsol single point, with a search for lower electronic states, in the DFT code, 8 runs (175 to 177 atoms): 26 to 32 s each on one H100.", "RPBE stresses of the perfect crystal, for its lattice, in the DFT code (1 atoms): 5 s on 16 vCPUs (AMD EPYC).", "RPBE single point, with a search for lower electronic states, in the DFT code, 8 runs (175 to 177 atoms): 27 to 38 s each on one H100.", "r²SCAN single point, with a search for lower electronic states, in the DFT code, 2 runs (108 to 176 atoms): 49 to 62 s each on one H200.", "PBEsol single point, with a search for lower electronic states, in the DFT code (176 atoms): 26 s on one H200.", "RPBE single point, with a search for lower electronic states, in the DFT code (176 atoms): 26 s on one H200.", "r²SCAN relaxations of forms, paths and saddles in the DFT code, 5 runs (107 to 108 atoms): 547 to 1,290 s each on 8 vCPUs (AMD EPYC, Intel Xeon).", "PBEsol single point, with a search for lower electronic states, in the DFT code, 4 runs (107 to 108 atoms): 218 to 310 s each on 8 vCPUs (AMD EPYC, AMD EPYC 9755, Intel Xeon, Intel Xeon 6975P-C).", "RPBE single point, with a search for lower electronic states, in the DFT code, 4 runs (107 to 108 atoms): 169 to 258 s each on 8 vCPUs (AMD EPYC, AMD EPYC 9755).", "r²SCAN single point, with a search for lower electronic states, in the DFT code, 4 runs (107 atoms): 375 to 404 s each on 16 vCPUs (AMD EPYC)."]}